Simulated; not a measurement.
{"material": "P-62m TaN(11-20) on P4mm BaTiO₃(100)", "family": "metals on semiconductors and insulators", "design": {"substrate": "BaTiO3", "film": "TaN", "fit": 1}, "method": "One abrupt interface between two stoichiometric slabs in vacuum, at 0 K, with the film strained to the substrate. Indices are on the axes of each space group's standard setting. Each crystal was relaxed beforehand in r²SCAN+rVV10 in VASP. The learned potential PET-MAD ranked its faces and endings, and with D3 chose the arrangement, and but for magnetic metals and some other magnets set the film's thinning and inner displacements and each slab's far face, which DFT holds as they are. r²SCAN+rVV10 in our DFT code (PAW, 480 eV, dipole correction) relaxed up to 6 Å on each side of the interface, and the same atoms of each slab alone, for up to three pairs of endings. The values are those of the pair with the highest work of separation less the cost of its two cuts, which is the potential's less what the bare slabs gain in DFT. That pair's bare film is then compared, by its shape, with a table, made once beforehand, of the substrates that this library's calculations relaxed for the same cut of its face. Here the most like of them lies clearly above the lowest in a cell that tiles this one, of those with no more paired anions. So the film is also started from that lowest slab, strained to fit, and relaxed and run in the same way as the search's. It ends 0.27 J/m² lower, so the work of separation, the film's bare levels and the dipole are that film's. Band edges are those of the unstrained bulk crystals in HSE06, plus any spin–orbit shift, lined up by the atoms' potentials in each slab's middle, and followed to the interface along any field there. The spin–orbit shifts of BaTiO₃ are from r²SCAN in VASP.", "check_against_measurements": {"summary": "The barriers were compared with published measurements on 249 pairs, whatever face was measured and with a pair's two barriers related by its measured gap, and were 0.45 eV off for electrons and 0.53 for holes (root mean square), with the largest misses on wide gaps. Their differences between two substrates under one metal beat predicting none, though for electrons only narrowly without the gaps of over 5 eV, but those between two metals on one substrate didn't: they were 0.44 eV off against 0.38, though 70% of those measured at 0.2 eV or more had the right sign. The works were compared with those of 62 pairs, mostly from liquid drops on ceramics or glass and then raised by 28% (the median by which the solid metals' calculated surface energies exceed their liquids' measured surface tensions), and were 0.76 J/m² too high on average, most of all on nitrides, SiC and diamond, and their differences were worse than predicting none (1.04 against 0.54 J/m²). The dipole is unchecked. Where two metals' barriers were calculated to differ by 0.65 eV or more, the measured difference was typically a third of that, so a ranking of metals is the calculation's, and may not hold in real contacts. The 25 electron barriers that were calculated at 0.6 eV or less, with 1.5 eV or more for holes, were 0.5 eV too low on average. About a fifth of the library was added after this comparison: most of its magnets, ordered alloys and semimetals, every crystal of over 24 atoms, and those with Pr, Nd or a noble gas. Eleven electron barriers with those metals, seven of them Cr's, were then 0.77 eV off, or 0.43 without Cr on BN, which was 2.2 eV too low. Three more were stopped unfinished.", "properties": {"electron barrier": {"bar": "missed, with an error in a change of substrate of 0.63 eV, against a bar of 0.40 and 1.31 for predicting no change", "least_change_taken_as_resolved": "0.65 eV"}, "hole barrier": {"bar": "missed, with an error in a change of substrate of 0.80 eV, against a bar of 0.40 and 1.71 for predicting no change", "least_change_taken_as_resolved": "0.8 eV"}}, "failed": {"a barrier's change between two metals on one substrate": "an error of 0.44 eV, against a bar of 0.40 and 0.38 for predicting no change", "work of separation": "an error in a change of 1.04 J/m², against a bar of 0.45 and 0.54 for predicting no change"}}, "known_limit": "Against measurements of liquid metals on crystals with a gap, this method's works of separation did worse than predicting no change. They are those of ideal, clean faces, and can be many times the measured ones, above all on diamond, SiC and nitrides.", "warnings": ["Nothing tests how far the two crystals would react in time, or whether this interface could be grown. Other faces, endings or oxygen contents can give very different values."], "caution": "Some of these results are doubtful; see the notes after them.", "substrate": {"formula": "BaTiO3", "space_group": "P4mm", "lattice_lengths_A": [3.976, 3.976, 4.038], "face": "(100)", "cells_in_the_ending": 1, "outer_planes_before_relaxing": "TiO₂, BaO at 2.0 Å", "on_the_relaxed_bare_face": "each element's outermost atom lies at a depth of 0.0 Å for O, 0.1 Å for Ti and 1.9 Å for Ba", "hse06_gap_eV": 3.28, "r2scan_rvv10_gap_without_spin_orbit_coupling_eV": 2.21, "spin_orbit_coupling_included": true, "bare_ionisation_energy_eV": 7.46, "bare_electron_affinity_eV": 4.17}, "film": {"formula": "TaN", "space_group": "P-62m", "lattice_lengths_A": [5.193, 5.193, 2.905], "face": "(11-20)", "cells_in_the_ending": 1, "outer_planes_before_relaxing": "N₂, N at 0.5 Å, Ta₃ at 1.0 Å, N₂ at 2.6 Å", "on_the_relaxed_bare_face": "each element's outermost atom lies at a depth of 0.0 Å for N and 0.6 Å for Ta", "note": "The lattice lengths are the unstrained crystal's, and the bare levels the strained film's.", "bare_work_function_eV": 5.14}, "fit": "3 cells of TaN(11-20) on 5 of BaTiO₃(100), with [0001] along [02-1], in 80.3 Å² and 215 atoms; the film is strained by +2.5% and −0.1% in the plane and −0.7% along its normal", "values": {"electron_barrier_eV": 0.5, "hole_barrier_eV": 2.79, "work_of_separation_J_per_m2": null, "shortest_distance_across_A": 1.85, "interface_dipole_eV": 0.47}, "standard_errors": {}, "definitions": {"electron_barrier_eV": "The substrate's conduction edge less the Fermi level.", "hole_barrier_eV": "The Fermi level less the substrate's valence edge.", "work_of_separation_J_per_m2": "The energy to part the interface into two relaxed slabs, with the film still strained.", "shortest_distance_across_A": "The shortest distance between an atom of the substrate and one of the film.", "interface_dipole_eV": "How far joining raises the film's levels against the substrate's, from where a common vacuum level puts them."}, "search": ["BaTiO₃ ends, before relaxing and in one cell of its face, in TiO₂, BaO at 2.0 Å", "TaN ends, before relaxing and in one cell of its face, in N₂, N at 0.5 Å, Ta₃ at 1.0 Å, N₂ at 2.6 Å"], "other_endings": ["with BaTiO₃ ending in BaO, TiO₂ at 2.0 Å, the search's own cells rank 0.32 J/m² behind in the same DFT, and that pair was taken no further"], "bonding": "shortest distance across 1.85 Å (Ta–O, the film's atom first); contacts within 1.17 times their covalent radii and 0.7 Å of both atoms' shortest: Ta–O 2.5 per nm² at 1.85–2.12 Å, N–Ti 5.0 per nm² at 2.01–2.55 Å", "structure": {"cell_A": [[-7.952, 4.038, 0.0], [-3.976, -8.076, 0.0], [0.0, 0.0, 44.8]], "symbols": "Ba O Ti O O Ba O Ti O O Ba O Ti O O Ba O Ti O O Ba O Ti O O Ba O Ti O O Ba O Ti O O Ba O Ti O O Ba O Ti O O Ba O Ti O O Ba O Ti O O Ba O Ti O O Ba O Ti O O Ba O Ti O O Ba O Ti O O Ba O Ti O O Ba O Ti O O Ba O Ti O O Ba O Ti O O Ba O Ti O O Ba O Ti O O Ba O Ti O O Ba O Ti O O Ba O Ti O O Ba O Ti O O Ta Ta Ta N N N Ta Ta Ta N N N Ta Ta Ta N N N Ta Ta Ta N N N Ta Ta Ta N N N Ta Ta Ta N N N Ta Ta Ta N N N Ta Ta Ta N N N Ta Ta Ta N N N Ta Ta Ta N N N Ta Ta Ta N N N Ta Ta Ta N N N Ta Ta Ta N N N Ta Ta Ta N N N Ta Ta Ta N N N", "substrate_atoms": 125, "positions_from_the_learned_potential_A": [[-7.94, -4.02, 6.71], [-5.97, -2.07, 6.67], [-5.95, -1.96, 8.56], [-5.97, -0.07, 8.57], [-7.96, -2.06, 8.58], [-7.95, -4.02, 10.62], [-5.97, -2.07, 10.61], [-5.96, -1.95, 12.58], [-5.96, -0.08, 12.58], [-7.95, -2.06, 12.58], [-7.95, -4.03, 14.57], [-5.96, -2.06, 14.57], [-5.96, -1.95, 16.55], [-5.96, -0.08, 16.55], [-7.95, -2.06, 16.55], [-7.95, -4.03, 18.54], [-5.96, -2.06, 18.54], [-6.03, -1.94, 20.57], [-5.96, -0.07, 20.52], [-7.95, -2.07, 20.52], [-7.86, -4.05, 22.56], [-5.98, -2.07, 22.45], [-5.9, -1.55, 24.67], [-5.96, 0.11, 24.27], [-7.76, -2.02, 24.56], [-7.94, 0.02, 6.71], [-5.97, 1.97, 6.67], [-5.95, 2.07, 8.56], [-9.94, -4.11, 8.57], [-7.96, 1.98, 8.58], [-7.95, 0.01, 10.62], [-5.97, 1.97, 10.61], [-5.96, 2.09, 12.58], [-9.94, -4.12, 12.58], [-7.95, 1.97, 12.58], [-7.95, 0.01, 14.57], [-5.96, 1.97, 14.57], [-5.96, 2.09, 16.55], [-9.94, -4.12, 16.55], [-7.95, 1.97, 16.55], [-7.95, 0.01, 18.54], [-5.96, 1.97, 18.54], [-6.03, 2.13, 20.5], [-9.91, -4.1, 20.52], [-7.93, 1.99, 20.52], [-7.95, 0.07, 22.49], [-5.99, 2.08, 22.46], [-6.06, 2.23, 24.37], [-9.72, -4.06, 24.39], [-7.89, 2.06, 24.44], [-3.97, -4.02, 6.71], [-2.0, -2.07, 6.67], [-1.97, -1.96, 8.56], [-1.99, -0.07, 8.57], [-3.98, -2.06, 8.58], [-3.97, -4.02, 10.62], [-1.99, -2.07, 10.61], [-1.99, -1.95, 12.58], [-1.99, -0.08, 12.58], [-3.98, -2.06, 12.58], [-3.98, -4.03, 14.57], [-1.99, -2.06, 14.57], [-1.99, -1.95, 16.55], [-1.99, -0.08, 16.55], [-3.98, -2.06, 16.55], [-3.98, -4.03, 18.54], [-1.99, -2.06, 18.54], [-2.06, -1.98, 20.49], [-1.97, -0.1, 20.56], [-3.93, -2.09, 20.52], [-4.03, -4.12, 22.6], [-2.03, -2.16, 22.55], [-2.17, -2.09, 24.45], [-2.11, -0.29, 24.42], [-4.13, -2.13, 24.36], [-3.97, 0.02, 6.71], [-5.97, -6.11, 6.67], [-5.95, -6.0, 8.56], [-5.97, -4.11, 8.57], [-3.98, 1.98, 8.58], [-3.97, 0.01, 10.62], [-5.97, -6.1, 10.61], [-5.96, -5.99, 12.58], [-5.96, -4.12, 12.58], [-3.98, 1.97, 12.58], [-3.98, 0.01, 14.57], [-5.96, -6.1, 14.57], [-5.96, -5.99, 16.55], [-5.96, -4.12, 16.55], [-3.98, 1.97, 16.55], [-3.98, 0.01, 18.54], [-5.96, -6.1, 18.54], [-5.99, -6.0, 20.46], [-5.93, -4.17, 20.54], [-3.9, 1.98, 20.56], [-4.01, -0.03, 22.41], [-5.86, -6.07, 22.75], [-6.3, -6.38, 24.6], [-6.11, -4.82, 25.52], [-4.05, 1.81, 24.3], [-3.97, -8.06, 6.71], [-9.95, -2.07, 6.67], [-9.92, -1.96, 8.56], [-9.94, -0.07, 8.57], [-3.98, -6.1, 8.58], [-3.97, -8.06, 10.62], [-9.94, -2.07, 10.61], [-9.94, -1.95, 12.58], [-9.94, -0.08, 12.58], [-3.98, -6.1, 12.58], [-3.98, -8.06, 14.57], [-9.94, -2.06, 14.57], [-9.94, -1.95, 16.55], [-9.94, -0.08, 16.55], [-3.98, -6.1, 16.55], [-3.98, -8.06, 18.54], [-9.94, -2.06, 18.54], [-9.96, -1.96, 20.48], [-9.94, -0.1, 20.53], [-3.94, -6.13, 20.56], [-4.01, -8.05, 22.57], [-9.86, -2.03, 22.59], [-9.61, -1.93, 24.45], [-9.95, -0.12, 24.5], [-3.7, -6.31, 24.83], [-5.01, 0.7, 38.13], [-7.67, -1.35, 37.74], [-8.98, -3.98, 37.72], [-6.99, -3.34, 37.92], [-5.71, -0.74, 36.96], [-4.31, 2.13, 36.96], [-7.0, -3.35, 35.52], [-5.68, 2.7, 35.37], [-6.99, 0.02, 35.37], [-5.01, 0.69, 34.8], [-7.76, -4.9, 34.41], [-6.24, -1.8, 34.42], [-5.01, 0.69, 32.81], [-7.66, -1.33, 32.81], [-8.99, -4.03, 32.81], [-7.0, -3.35, 32.26], [-5.79, -0.91, 31.8], [-8.21, -5.8, 31.8], [-6.98, -3.35, 30.15], [-5.69, 2.7, 30.27], [-7.0, 0.01, 30.23], [-5.02, 0.69, 29.66], [-7.8, -4.98, 29.28], [-6.18, -1.7, 29.24], [-5.06, 0.6, 27.64], [-7.65, -1.32, 27.62], [-9.1, -4.06, 27.7], [-7.05, -3.33, 27.46], [-5.77, -1.06, 26.64], [-4.42, 2.24, 26.89], [-7.66, 2.04, 38.13], [-2.36, -4.04, 37.74], [-3.67, -6.67, 37.72], [-9.64, -1.99, 37.92], [-8.36, 0.61, 36.96], [-6.96, 3.48, 36.96], [-9.65, -2.01, 35.52], [-0.38, 0.01, 35.37], [-1.69, -2.67, 35.37], [-7.66, 2.03, 34.8], [-10.41, -3.55, 34.41], [-8.89, -0.46, 34.42], [-7.66, 2.03, 32.81], [-2.36, -4.03, 32.81], [-3.69, -6.72, 32.81], [-9.65, -2.01, 32.26], [-8.44, 0.44, 31.8], [-10.86, -4.45, 31.8], [-9.64, -2.04, 30.24], [-0.36, 0.07, 30.22], [-1.69, -2.68, 30.24], [-7.68, 2.04, 29.64], [-10.4, -3.61, 29.31], [-8.88, -0.46, 29.23], [-7.67, 1.99, 27.61], [-2.29, -3.95, 27.62], [-3.68, -6.6, 26.64], [-9.63, -2.01, 26.95], [-8.4, 0.41, 26.77], [-10.94, -4.45, 26.8], [-2.35, -0.65, 38.13], [-5.01, -2.69, 37.74], [-6.32, -5.33, 37.72], [-4.34, -4.68, 37.92], [-3.05, -2.08, 36.96], [-1.66, 0.78, 36.96], [-4.35, -4.7, 35.52], [-3.03, 1.35, 35.37], [-4.34, -1.32, 35.37], [-2.36, -0.66, 34.8], [-5.11, -6.24, 34.41], [-3.58, -3.15, 34.42], [-2.36, -0.66, 32.81], [-5.01, -2.68, 32.81], [-6.34, -5.37, 32.81], [-4.35, -4.7, 32.26], [-3.14, -2.25, 31.8], [-5.56, -7.15, 31.8], [-4.39, -4.72, 30.15], [-3.04, 1.36, 30.26], [-4.33, -1.32, 30.24], [-2.34, -0.67, 29.66], [-5.24, -6.31, 29.26], [-3.52, -3.09, 29.26], [-2.37, -0.63, 27.62], [-4.94, -2.67, 27.71], [-6.39, -5.33, 27.54], [-4.24, -4.72, 27.39], [-3.0, -2.24, 26.73], [-5.68, -7.12, 26.64]], "relaxed_positions_A": [[-7.94, -4.02, 6.71], [-5.97, -2.07, 6.67], [-5.95, -1.96, 8.56], [-5.97, -0.07, 8.57], [-7.96, -2.06, 8.58], [-7.95, -4.02, 10.62], [-5.97, -2.07, 10.61], [-5.96, -1.95, 12.58], [-5.96, -0.08, 12.58], [-7.95, -2.06, 12.58], [-7.95, -4.03, 14.57], [-5.96, -2.06, 14.57], [-5.96, -1.95, 16.55], [-5.96, -0.08, 16.55], [-7.95, -2.06, 16.55], [-7.95, -4.03, 18.54], [-5.96, -2.06, 18.54], [-6.0, -1.93, 20.56], [-5.96, -0.05, 20.51], [-7.98, -2.06, 20.5], [-7.84, -4.01, 22.55], [-6.01, -2.06, 22.37], [-5.94, -1.5, 24.86], [-6.0, 0.18, 24.34], [-7.81, -1.99, 24.53], [-7.94, 0.02, 6.71], [-5.97, 1.97, 6.67], [-5.95, 2.07, 8.56], [-9.94, -4.11, 8.57], [-7.96, 1.98, 8.58], [-7.95, 0.01, 10.62], [-5.97, 1.97, 10.61], [-5.96, 2.09, 12.58], [-9.94, -4.12, 12.58], [-7.95, 1.97, 12.58], [-7.95, 0.01, 14.57], [-5.96, 1.97, 14.57], [-5.96, 2.09, 16.55], [-9.94, -4.12, 16.55], [-7.95, 1.97, 16.55], [-7.95, 0.01, 18.54], [-5.96, 1.97, 18.54], [-6.01, 2.11, 20.5], [-9.92, -4.11, 20.52], [-7.92, 1.98, 20.53], [-7.92, 0.04, 22.5], [-6.03, 2.08, 22.49], [-5.91, 2.22, 24.35], [-9.71, -4.07, 24.38], [-8.03, 2.07, 24.46], [-3.97, -4.02, 6.71], [-2.0, -2.07, 6.67], [-1.97, -1.96, 8.56], [-1.99, -0.07, 8.57], [-3.98, -2.06, 8.58], [-3.97, -4.02, 10.62], [-1.99, -2.07, 10.61], [-1.99, -1.95, 12.58], [-1.99, -0.08, 12.58], [-3.98, -2.06, 12.58], [-3.98, -4.03, 14.57], [-1.99, -2.06, 14.57], [-1.99, -1.95, 16.55], [-1.99, -0.08, 16.55], [-3.98, -2.06, 16.55], [-3.98, -4.03, 18.54], [-1.99, -2.06, 18.54], [-2.05, -1.97, 20.53], [-1.97, -0.11, 20.57], [-3.94, -2.08, 20.51], [-4.05, -4.05, 22.7], [-2.03, -2.17, 22.55], [-1.89, -2.08, 24.47], [-2.16, -0.27, 24.41], [-4.34, -2.14, 24.47], [-3.97, 0.02, 6.71], [-5.97, -6.11, 6.67], [-5.95, -6.0, 8.56], [-5.97, -4.11, 8.57], [-3.98, 1.98, 8.58], [-3.97, 0.01, 10.62], [-5.97, -6.1, 10.61], [-5.96, -5.99, 12.58], [-5.96, -4.12, 12.58], [-3.98, 1.97, 12.58], [-3.98, 0.01, 14.57], [-5.96, -6.1, 14.57], [-5.96, -5.99, 16.55], [-5.96, -4.12, 16.55], [-3.98, 1.97, 16.55], [-3.98, 0.01, 18.54], [-5.96, -6.1, 18.54], [-5.97, -5.99, 20.51], [-5.94, -4.17, 20.54], [-3.92, 1.97, 20.58], [-4.03, -0.1, 22.48], [-5.85, -6.08, 22.71], [-6.25, -6.4, 24.57], [-6.07, -4.88, 25.48], [-4.05, 1.87, 24.23], [-3.97, -8.06, 6.71], [-9.95, -2.07, 6.67], [-9.92, -1.96, 8.56], [-9.94, -0.07, 8.57], [-3.98, -6.1, 8.58], [-3.97, -8.06, 10.62], [-9.94, -2.07, 10.61], [-9.94, -1.95, 12.58], [-9.94, -0.08, 12.58], [-3.98, -6.1, 12.58], [-3.98, -8.06, 14.57], [-9.94, -2.06, 14.57], [-9.94, -1.95, 16.55], [-9.94, -0.08, 16.55], [-3.98, -6.1, 16.55], [-3.98, -8.06, 18.54], [-9.94, -2.06, 18.54], [-9.95, -1.94, 20.51], [-9.94, -0.09, 20.53], [-3.95, -6.13, 20.56], [-3.97, -8.03, 22.57], [-9.9, -2.02, 22.59], [-9.64, -1.92, 24.47], [-9.98, -0.1, 24.55], [-3.68, -6.38, 24.87], [-4.98, 0.72, 38.21], [-7.64, -1.33, 37.82], [-8.95, -3.96, 37.8], [-6.97, -3.32, 38.0], [-5.68, -0.72, 37.04], [-4.28, 2.15, 37.04], [-6.97, -3.33, 35.6], [-5.65, 2.72, 35.44], [-6.97, 0.04, 35.44], [-4.98, 0.71, 34.88], [-7.73, -4.88, 34.49], [-6.21, -1.78, 34.49], [-4.99, 0.71, 32.89], [-7.64, -1.32, 32.89], [-8.96, -4.01, 32.89], [-6.97, -3.33, 32.34], [-5.76, -0.89, 31.88], [-8.19, -5.78, 31.88], [-6.97, -3.34, 30.3], [-5.65, 2.73, 30.32], [-6.98, 0.02, 30.31], [-4.99, 0.7, 29.79], [-7.76, -4.92, 29.31], [-6.17, -1.74, 29.32], [-5.0, 0.69, 27.76], [-7.61, -1.3, 27.69], [-9.02, -4.02, 27.71], [-6.98, -3.27, 27.26], [-5.73, -0.96, 26.78], [-4.35, 2.29, 26.89], [-7.63, 2.06, 38.21], [-2.34, -4.02, 37.82], [-3.65, -6.65, 37.8], [-9.62, -1.97, 38.0], [-8.33, 0.63, 37.04], [-6.93, 3.5, 37.04], [-9.62, -1.99, 35.6], [-0.35, 0.03, 35.44], [-1.67, -2.65, 35.44], [-7.63, 2.05, 34.88], [-10.39, -3.53, 34.49], [-8.86, -0.44, 34.49], [-7.64, 2.05, 32.89], [-2.34, -4.01, 32.89], [-3.66, -6.7, 32.89], [-9.62, -1.99, 32.34], [-8.41, 0.46, 31.88], [-10.84, -4.43, 31.88], [-9.59, -2.04, 30.32], [-0.33, 0.1, 30.26], [-1.68, -2.69, 30.31], [-7.65, 2.05, 29.78], [-10.35, -3.6, 29.34], [-8.87, -0.45, 29.3], [-7.62, 2.04, 27.75], [-2.25, -3.9, 27.61], [-3.68, -6.66, 26.7], [-9.6, -1.99, 26.98], [-8.33, 0.46, 26.85], [-10.85, -4.49, 26.8], [-2.33, -0.63, 38.21], [-4.99, -2.67, 37.82], [-6.3, -5.31, 37.8], [-4.32, -4.66, 38.0], [-3.03, -2.06, 37.04], [-1.63, 0.8, 37.04], [-4.32, -4.68, 35.6], [-3.0, 1.37, 35.44], [-4.32, -1.3, 35.44], [-2.33, -0.64, 34.88], [-5.08, -6.23, 34.49], [-3.56, -3.13, 34.49], [-2.34, -0.64, 32.89], [-4.99, -2.66, 32.89], [-6.31, -5.35, 32.89], [-4.32, -4.68, 32.34], [-3.11, -2.23, 31.88], [-5.54, -7.13, 31.88], [-4.39, -4.69, 30.27], [-3.01, 1.39, 30.31], [-4.31, -1.32, 30.32], [-2.32, -0.64, 29.78], [-5.22, -6.25, 29.3], [-3.53, -3.09, 29.32], [-2.31, -0.59, 27.74], [-4.93, -2.66, 27.73], [-6.35, -5.3, 27.54], [-4.19, -4.68, 27.32], [-2.95, -2.17, 26.79], [-5.67, -7.11, 26.68]], "largest_force_eV_per_A": 0.051}, "notes_on_the_results": {"warnings": ["The joined cell has rearranged, moving an atom of O in BaTiO₃ by 1.2 Å, and another search could end elsewhere.", "Alone, the slab of TaN has rearranged, moving an atom of Ta by 1.5 Å. Its bare levels are that slab's, and the work is measured against it.", "The joined cell is the search's own, and wasn't started again from the lower bare film, so it may not be the lowest. A lower one would have a higher work, and could have another line-up and dipole.", "The comparison with measurements had each search's own bare slabs and joined cell, so it doesn't test a work that is found this way."], "why_null": "Values of work_of_separation_J_per_m2 that aren't known to be sound are left out."}, "run_times": ["structure search with the learned potential PET-MAD and D3 (215 atoms): 465 s on 16 vCPUs (Intel Xeon).", "r²SCAN+rVV10 potentials and edges of a bulk crystal in our DFT code (5 atoms): 7 s on 16 vCPUs (Intel Xeon).", "HSE06 band edges of a bulk crystal in our DFT code (5 atoms): 14 s on 16 vCPUs (Intel Xeon).", "r²SCAN+rVV10 relaxation of a slab in our DFT code, 5 runs (90 to 215 atoms): 91 to 1,589 s each on 16 vCPUs (AMD EPYC).", "r²SCAN+rVV10 single point of a slab in our DFT code, 2 runs (215 atoms): 304 to 375 s each on 60 vCPUs (AMD EPYC, Intel Xeon).", "r²SCAN+rVV10 single point of a slab in our DFT code, 3 runs (90 to 125 atoms): 64 to 152 s each on 16 vCPUs (AMD EPYC).", "r²SCAN+rVV10 relaxation of the film that starts from the table's slab in our DFT code (90 atoms): 184 s on 16 vCPUs (Intel Xeon).", "r²SCAN+rVV10 single point of the film that starts from the table's slab in our DFT code (90 atoms): 99 s on 16 vCPUs (Intel Xeon).", "HSE06 band edges of BaTiO₃, at listed points and over the zone, in our DFT code (5 atoms): 11 s on 16 vCPUs (AMD EPYC)."]}